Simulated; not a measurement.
{"material": "P2₁/c Ba₂TiO₄(001) on I-42m Ag₂ZnSnS₄(110)", "family": "junctions of semiconductors and insulators", "design": {"substrate": "Ag2ZnSnS4", "film": "Ba2TiO4", "fit": 1}, "method": "One abrupt interface between two stoichiometric slabs in vacuum, at 0 K, with the film strained to the substrate. Indices are on the axes of each space group's standard setting. Each crystal was relaxed beforehand in r²SCAN+rVV10 in VASP. The learned potential PET-MAD ranked its faces and endings, and with D3 chose the arrangement, and but for magnetic metals and some other magnets set the film's thinning and inner displacements and each slab's far face, which DFT holds as they are. r²SCAN+rVV10 in our DFT code (PAW, 480 eV, dipole correction) relaxed up to 6 Å on each side of the interface, and the same atoms of each slab alone, for up to three pairs of endings. The values are those of the pair with the highest work of separation less the cost of its two cuts, which is the potential's less what the bare slabs gain in DFT. Band edges are those of the unstrained bulk crystals in HSE06, plus any spin–orbit shift from r²SCAN in VASP, lined up by the atoms' potentials in each slab's middle, and followed to the interface along any field there.", "check_against_measurements": {"summary": "The valence offsets were compared with published measurements on 103 pairs, whatever face was measured, and the conduction offsets on 40, many of them derived from measured gaps. They were 0.91 and 0.93 eV off (root mean square). Half of the valence offsets were within 0.38 eV, but 19 missed by over 1 eV, and the worst by 3.9 eV. Sorted afterwards, those with a face that is said to be made neutral by a partly filled plane, or with a warning of a field, did no better than predicting no change, and those with a gap of over 6 eV were about 1.2 eV off. The work and the dipole are unchecked. About a fifth of the library was added after this comparison: most of its magnets, ordered alloys and semimetals, every crystal of over 24 atoms, and those with Pr, Nd or a noble gas.", "properties": {"valence offset": {"bar": "missed, with a mean error in a change of 0.92 eV, against a bar of 0.35 and 1.76 for predicting no change", "least_change_taken_as_resolved": "0.95 eV"}, "conduction offset": {"bar": "missed, with a mean error in a change of 0.70 eV, against a bar of 0.35 and 1.42 for predicting no change", "least_change_taken_as_resolved": "0.95 eV"}}}, "known_limit": "An outer plane is only partly filled on Ag₂ZnSnS₄(110) (which keeps AgS of a plane of Ag₂S₂). Such a face's bare levels may be far from a real surface's, and so may the line-up where the crystals hardly bond. The comparison with measurements didn't count these among its partly filled polar planes. Our DFT code often warns that a k-mesh, which is shifted off Γ, lacks the crystal's symmetry. For 107 bulk crystals with that warning, the HSE06 gaps were within 0.1 eV of VASP's. Its effect on the slabs is untested.", "warnings": ["Only those faces of Ba₂TiO₄ that have small cells were tried, so it may have one of lower energy.", "Nothing tests whether the two crystals would react, or whether this interface could be grown. Other faces, endings or oxygen contents can give very different values."], "caution": "Some of these results are doubtful; see the notes after them.", "substrate": {"formula": "Ag2ZnSnS4", "space_group": "I-42m", "lattice_lengths_A": [5.451, 5.451, 12.152], "face": "(110)", "cells_in_the_ending": 1, "outer_planes_before_relaxing": "AgS, ZnSnS₂ at 2.0 Å", "hse06_gap_eV": 1.32, "r2scan_rvv10_gap_without_spin_orbit_coupling_eV": 0.64, "spin_orbit_coupling_included": true, "bare_ionisation_energy_eV": 6.53, "bare_electron_affinity_eV": 5.2}, "film": {"formula": "Ba2TiO4", "space_group": "P2_1/c", "lattice_lengths_A": [6.095, 7.654, 11.82], "face": "(001)", "cells_in_the_ending": 1, "outer_planes_before_relaxing": "BaO, O at 0.6 Å, BaTiO₂ at 1.3 Å, BaTiO₂ at 2.9 Å", "note": "The lattice lengths are the unstrained crystal's, and the bare levels the strained film's.", "hse06_gap_eV": 5.76, "r2scan_rvv10_gap_without_spin_orbit_coupling_eV": 4.77, "spin_orbit_coupling_included": true, "bare_ionisation_energy_eV": 5.36, "bare_electron_affinity_eV": -0.41}, "fit": "2 cells of Ba₂TiO₄(001) on 2 of Ag₂ZnSnS₄(110), with [010] along [1-10], in 93.7 Å² and 208 atoms; the film is strained by +0.7% and −0.3% in the plane and +0.1% along its normal", "values": {"valence_offset_eV": -1.37, "conduction_offset_eV": 3.07, "work_of_separation_J_per_m2": 0.73, "shortest_distance_across_A": 2.26, "interface_dipole_eV": -2.54, "alignment": "straddling (type I), with the lower conduction edge in Ag₂ZnSnS₄ and the higher valence edge in Ag₂ZnSnS₄"}, "standard_errors": {}, "definitions": {"valence_offset_eV": "The film's valence edge less the substrate's.", "conduction_offset_eV": "The film's conduction edge less the substrate's.", "work_of_separation_J_per_m2": "The energy to part the interface into two relaxed slabs, with the film still strained.", "shortest_distance_across_A": "The shortest distance between an atom of the substrate and one of the film.", "interface_dipole_eV": "How far joining raises the film's levels against the substrate's, from where a common vacuum level puts them."}, "search": ["the learned potential PET-MAD, with D3's dispersion, relaxed 32 placings, and has a work of separation of 0.75 J/m² for this one", "Ag₂ZnSnS₄ ends, before relaxing and in one cell of its face, in AgS, ZnSnS₂ at 2.0 Å", "Ba₂TiO₄ ends, before relaxing and in one cell of its face, in BaO, O at 0.6 Å, BaTiO₂ at 1.3 Å, BaTiO₂ at 2.9 Å"], "other_endings": [], "bonding": "shortest distance across 2.26 Å (O–Ag, the film's atom first); contacts within 1.17 times their covalent radii and 0.7 Å of both atoms' shortest: O–Ag 4.3 per nm² at 2.26–2.45 Å, Ba–S 5.3 per nm² at 3.11–3.28 Å", "structure": {"cell_A": [[4.129, 6.509, 0.0], [-10.261, 6.509, 0.0], [0.0, 0.0, 57.6]], "symbols": "S Ag Zn Sn S S S Ag Ag S Zn Sn S S S Ag Ag S Zn Sn S S S Ag Ag S Zn Sn S S S Ag Ag S Zn Sn S S S Ag Ag S Zn Sn S S Ag S S Ag Zn Sn S S S Ag Ag S Zn Sn S S S Ag Ag S Zn Sn S S S Ag Ag S Zn Sn S S S Ag Ag S Zn Sn S S S Ag Ag S Zn Sn S S Ag S Ba O O Ti Ba O O O O Ba Ti O O Ba Ba O O Ti Ba O O O O Ba Ti O O Ba Ba O O Ti Ba O O O O Ba Ti O O Ba Ba O O Ti Ba O O O O Ba Ti O O Ba Ba O O Ti Ba O O O O Ba Ti O O Ba Ba O O Ti Ba O O O O Ba Ti O O Ba Ba O O Ti Ba O O O O Ba Ti O O Ba Ba O O Ti Ba O O O O Ba Ti O O Ba", "substrate_atoms": 96, "positions_from_the_learned_potential_A": [[-2.11, 5.61, 6.69], [0.05, 5.73, 7.55], [1.78, 3.29, 9.31], [-2.94, 6.49, 8.68], [1.97, 5.53, 8.87], [-0.13, 2.4, 8.54], [-6.94, 8.99, 10.76], [-1.34, 3.27, 10.57], [0.46, 6.43, 10.74], [-1.95, 5.74, 10.8], [-3.07, 6.51, 12.69], [-8.2, 9.76, 12.69], [-0.17, 2.34, 12.69], [1.94, 5.67, 12.69], [-1.88, 5.76, 14.57], [0.53, 6.51, 14.61], [-1.53, 3.25, 14.61], [-7.02, 9.01, 14.66], [-8.2, 9.76, 16.54], [-3.07, 6.51, 16.54], [1.89, 5.59, 16.54], [-0.12, 2.42, 16.54], [-7.02, 9.01, 18.42], [-1.53, 3.25, 18.47], [0.53, 6.51, 18.47], [-1.88, 5.76, 18.52], [-3.07, 6.51, 20.4], [-8.2, 9.76, 20.4], [-0.17, 2.34, 20.4], [1.94, 5.67, 20.4], [-1.88, 5.76, 22.27], [0.53, 6.51, 22.32], [-1.53, 3.25, 22.32], [-7.02, 9.01, 22.37], [-8.2, 9.76, 24.25], [-3.07, 6.51, 24.25], [1.89, 5.59, 24.25], [-0.12, 2.42, 24.25], [-7.02, 9.0, 26.13], [-1.68, 3.37, 25.98], [0.96, 6.34, 26.57], [-1.78, 5.87, 26.22], [0.11, 0.21, 28.03], [-8.34, 9.45, 28.13], [-0.46, 2.55, 28.06], [2.3, 5.38, 28.53], [-6.19, 6.58, 30.49], [-8.28, 7.33, 29.41], [-5.17, 12.12, 6.69], [-7.15, 5.73, 7.55], [-1.28, 9.8, 9.31], [-10.14, 6.49, 8.68], [-5.22, 5.53, 8.87], [-3.19, 8.91, 8.54], [-3.87, 2.48, 10.76], [-4.4, 9.78, 10.57], [-6.73, 6.43, 10.74], [-5.01, 12.24, 10.8], [-10.26, 6.51, 12.69], [-1.0, 9.76, 12.69], [-3.24, 8.84, 12.69], [-5.25, 5.67, 12.69], [-9.08, 5.76, 14.57], [-6.66, 6.51, 14.61], [-4.6, 9.76, 14.61], [-3.95, 2.51, 14.66], [-5.13, 3.25, 16.54], [-10.26, 6.51, 16.54], [-5.31, 5.59, 16.54], [-3.19, 8.93, 16.54], [-3.95, 2.51, 18.42], [-4.6, 9.76, 18.47], [-6.66, 6.51, 18.47], [-9.08, 5.76, 18.52], [-10.26, 6.51, 20.4], [-1.0, 9.76, 20.4], [-3.24, 8.84, 20.4], [-5.25, 5.67, 20.4], [-9.08, 5.76, 22.27], [-6.66, 6.51, 22.32], [-4.6, 9.76, 22.32], [-3.95, 2.51, 22.37], [-5.13, 3.25, 24.25], [-10.26, 6.51, 24.25], [-5.31, 5.59, 24.25], [-3.19, 8.93, 24.25], [0.18, 8.84, 26.01], [-4.56, 9.68, 26.29], [-6.62, 6.48, 26.22], [-4.95, 12.25, 26.2], [-3.29, 6.77, 27.65], [-4.92, 3.28, 27.99], [-3.11, 8.95, 28.28], [-5.2, 5.7, 28.22], [-1.17, 3.53, 30.38], [-3.53, 2.68, 29.76], [-5.42, 5.76, 50.91], [-7.78, 5.08, 50.5], [3.88, 6.38, 50.39], [-8.83, 6.33, 49.77], [-6.59, 10.09, 49.72], [-4.73, 8.16, 49.85], [-8.16, 8.04, 49.89], [-5.41, 5.89, 48.23], [-4.93, 12.17, 48.07], [-2.82, 10.34, 48.22], [-4.73, 7.56, 48.15], [2.14, 4.25, 47.59], [-5.7, 8.72, 47.12], [-8.34, 7.97, 46.86], [-6.06, 11.09, 45.79], [-0.38, 0.79, 45.68], [-7.71, 5.96, 45.17], [-6.86, 4.48, 44.56], [-5.2, 7.43, 44.5], [-7.99, 9.41, 44.49], [-3.94, 9.65, 44.41], [-6.12, 11.23, 43.0], [-6.19, 4.96, 42.92], [-8.97, 6.94, 42.91], [-7.31, 9.89, 42.85], [-6.46, 8.4, 42.25], [1.59, 3.81, 41.72], [-3.99, 9.78, 41.62], [-5.84, 6.39, 40.55], [-8.47, 5.68, 40.46], [3.21, 6.78, 39.91], [-9.46, 6.68, 39.32], [-7.28, 10.42, 39.27], [-5.11, 8.84, 39.23], [-8.74, 8.32, 39.16], [-5.98, 6.38, 37.77], [-5.46, 12.37, 37.69], [-3.3, 10.79, 37.65], [-5.25, 8.02, 37.6], [1.6, 4.65, 37.01], [-6.23, 9.02, 36.45], [-8.86, 8.31, 36.38], [-6.61, 11.45, 35.28], [-0.97, 1.11, 35.2], [-8.27, 6.36, 34.58], [-7.48, 4.82, 34.02], [-5.74, 7.73, 33.99], [1.95, 3.2, 34.07], [-4.6, 10.05, 33.9], [3.3, 5.34, 32.38], [-6.87, 5.16, 32.34], [-9.53, 7.44, 32.37], [-7.79, 10.23, 32.38], [-6.71, 8.89, 31.83], [0.87, 3.82, 31.56], [-4.34, 9.76, 31.18], [-0.29, 2.5, 50.91], [-2.65, 1.83, 50.5], [-1.25, 9.64, 50.39], [-3.7, 3.08, 49.77], [-1.46, 6.83, 49.72], [0.4, 4.91, 49.85], [-3.03, 4.79, 49.89], [-0.28, 2.63, 48.23], [0.2, 8.91, 48.07], [2.31, 7.08, 48.22], [0.4, 4.31, 48.15], [-2.99, 7.5, 47.59], [-0.56, 5.46, 47.12], [-3.21, 4.71, 46.86], [-0.93, 7.84, 45.79], [-5.51, 4.05, 45.68], [-2.58, 2.71, 45.17], [-1.73, 1.23, 44.56], [-0.07, 4.17, 44.5], [-2.85, 6.16, 44.49], [1.2, 6.4, 44.41], [-0.99, 7.98, 43.0], [-1.06, 1.71, 42.92], [-3.84, 3.68, 42.91], [-2.18, 6.63, 42.85], [-1.33, 5.15, 42.25], [-3.54, 7.06, 41.72], [1.14, 6.53, 41.62], [-0.71, 3.14, 40.55], [-3.34, 2.43, 40.46], [-1.92, 10.04, 39.91], [-4.33, 3.43, 39.32], [-2.15, 7.17, 39.27], [0.02, 5.59, 39.23], [-3.61, 5.07, 39.16], [-0.84, 3.13, 37.77], [-0.33, 9.11, 37.69], [1.83, 7.54, 37.65], [-0.12, 4.77, 37.6], [-3.53, 7.91, 37.01], [-1.1, 5.77, 36.45], [-3.73, 5.06, 36.38], [-1.49, 8.18, 35.28], [-6.09, 4.4, 35.13], [-3.18, 3.05, 34.65], [-2.35, 1.54, 34.07], [-0.63, 4.45, 33.96], [-3.16, 6.37, 34.03], [0.53, 6.75, 33.89], [-1.88, 8.55, 32.46], [-1.69, 1.95, 32.45], [-4.39, 4.08, 32.42], [-2.67, 6.93, 32.36], [-1.65, 5.56, 31.71], [-4.28, 7.16, 31.58], [0.83, 6.47, 31.19]], "relaxed_positions_A": [[-2.11, 5.61, 6.69], [0.05, 5.73, 7.55], [1.78, 3.29, 9.31], [-2.94, 6.49, 8.68], [1.97, 5.53, 8.87], [-0.13, 2.4, 8.54], [-6.94, 8.99, 10.76], [-1.34, 3.27, 10.57], [0.46, 6.43, 10.74], [-1.95, 5.74, 10.8], [-3.07, 6.51, 12.69], [-8.2, 9.76, 12.69], [-0.17, 2.34, 12.69], [1.94, 5.67, 12.69], [-1.88, 5.76, 14.57], [0.53, 6.51, 14.61], [-1.53, 3.25, 14.61], [-7.02, 9.01, 14.66], [-8.2, 9.76, 16.54], [-3.07, 6.51, 16.54], [1.89, 5.59, 16.54], [-0.12, 2.42, 16.54], [-7.02, 9.01, 18.42], [-1.53, 3.25, 18.47], [0.53, 6.51, 18.47], [-1.88, 5.76, 18.52], [-3.07, 6.51, 20.4], [-8.2, 9.76, 20.4], [-0.17, 2.34, 20.4], [1.94, 5.67, 20.4], [-1.88, 5.76, 22.27], [0.53, 6.51, 22.32], [-1.53, 3.25, 22.32], [-7.02, 9.01, 22.37], [-8.2, 9.76, 24.25], [-3.07, 6.51, 24.25], [1.89, 5.59, 24.25], [-0.12, 2.42, 24.25], [-7.02, 9.01, 26.13], [-1.7, 3.35, 26.0], [0.92, 6.34, 26.54], [-1.79, 5.85, 26.21], [0.09, 0.22, 28.02], [-8.37, 9.44, 28.12], [-0.5, 2.54, 28.07], [2.27, 5.37, 28.49], [-6.2, 6.64, 30.55], [-8.26, 7.32, 29.38], [-5.17, 12.12, 6.69], [-7.15, 5.73, 7.55], [-1.28, 9.8, 9.31], [-10.14, 6.49, 8.68], [-5.22, 5.53, 8.87], [-3.19, 8.91, 8.54], [-3.87, 2.48, 10.76], [-4.4, 9.78, 10.57], [-6.73, 6.43, 10.74], [-5.01, 12.24, 10.8], [-10.26, 6.51, 12.69], [-1.0, 9.76, 12.69], [-3.24, 8.84, 12.69], [-5.25, 5.67, 12.69], [-9.08, 5.76, 14.57], [-6.66, 6.51, 14.61], [-4.6, 9.76, 14.61], [-3.95, 2.51, 14.66], [-5.13, 3.25, 16.54], [-10.26, 6.51, 16.54], [-5.31, 5.59, 16.54], [-3.19, 8.93, 16.54], [-3.95, 2.51, 18.42], [-4.6, 9.76, 18.47], [-6.66, 6.51, 18.47], [-9.08, 5.76, 18.52], [-10.26, 6.51, 20.4], [-1.0, 9.76, 20.4], [-3.24, 8.84, 20.4], [-5.25, 5.67, 20.4], [-9.08, 5.76, 22.27], [-6.66, 6.51, 22.32], [-4.6, 9.76, 22.32], [-3.95, 2.51, 22.37], [-5.13, 3.25, 24.25], [-10.26, 6.51, 24.25], [-5.31, 5.59, 24.25], [-3.19, 8.93, 24.25], [0.16, 8.82, 26.0], [-4.55, 9.69, 26.31], [-6.63, 6.5, 26.23], [-4.94, 12.25, 26.19], [-3.29, 6.74, 27.68], [-4.92, 3.27, 27.99], [-3.1, 8.92, 28.27], [-5.22, 5.69, 28.22], [-1.18, 3.48, 30.47], [-3.54, 2.68, 29.77], [-5.38, 5.76, 50.91], [-7.75, 5.09, 50.5], [3.91, 6.38, 50.39], [-8.8, 6.34, 49.77], [-6.55, 10.09, 49.72], [-4.7, 8.17, 49.85], [-8.12, 8.05, 49.9], [-5.37, 5.89, 48.24], [-4.89, 12.17, 48.07], [-2.79, 10.34, 48.23], [-4.7, 7.56, 48.16], [2.18, 4.25, 47.6], [-5.66, 8.72, 47.12], [-8.31, 7.97, 46.86], [-6.03, 11.09, 45.8], [-0.34, 0.79, 45.68], [-7.68, 5.97, 45.17], [-6.83, 4.48, 44.56], [-5.17, 7.43, 44.5], [-7.95, 9.41, 44.49], [-3.9, 9.66, 44.41], [-6.09, 11.23, 43.01], [-6.16, 4.96, 42.93], [-8.94, 6.94, 42.91], [-7.28, 9.89, 42.85], [-6.43, 8.41, 42.25], [1.63, 3.81, 41.73], [-3.95, 9.79, 41.62], [-5.81, 6.39, 40.55], [-8.44, 5.69, 40.47], [3.25, 6.78, 39.91], [-9.43, 6.68, 39.33], [-7.25, 10.42, 39.27], [-5.08, 8.85, 39.24], [-8.71, 8.33, 39.16], [-5.94, 6.38, 37.77], [-5.43, 12.37, 37.69], [-3.26, 10.79, 37.66], [-5.21, 8.02, 37.6], [1.64, 4.66, 37.02], [-6.2, 9.02, 36.46], [-8.83, 8.31, 36.38], [-6.58, 11.45, 35.3], [-0.91, 1.12, 35.15], [-8.24, 6.36, 34.6], [-7.43, 4.83, 34.03], [-5.69, 7.73, 34.03], [2.0, 3.18, 34.06], [-4.54, 10.04, 33.93], [3.31, 5.32, 32.39], [-6.85, 5.16, 32.33], [-9.51, 7.42, 32.41], [-7.74, 10.19, 32.38], [-6.64, 8.86, 31.84], [0.91, 3.78, 31.54], [-4.25, 9.72, 31.22], [-0.25, 2.5, 50.91], [-2.61, 1.83, 50.5], [-1.22, 9.64, 50.39], [-3.66, 3.08, 49.77], [-1.42, 6.84, 49.72], [0.43, 4.91, 49.85], [-2.99, 4.79, 49.9], [-0.24, 2.63, 48.24], [0.24, 8.92, 48.07], [2.34, 7.08, 48.23], [0.43, 4.31, 48.16], [-2.95, 7.5, 47.6], [-0.53, 5.47, 47.12], [-3.18, 4.71, 46.86], [-0.9, 7.84, 45.8], [-5.48, 4.05, 45.68], [-2.55, 2.71, 45.17], [-1.7, 1.23, 44.56], [-0.04, 4.17, 44.5], [-2.82, 6.16, 44.49], [1.23, 6.4, 44.41], [-0.96, 7.98, 43.01], [-1.03, 1.71, 42.93], [-3.81, 3.69, 42.91], [-2.15, 6.64, 42.85], [-1.3, 5.15, 42.25], [-3.5, 7.06, 41.73], [1.18, 6.53, 41.62], [-0.68, 3.14, 40.55], [-3.31, 2.43, 40.47], [-1.89, 10.04, 39.91], [-4.3, 3.43, 39.33], [-2.12, 7.17, 39.27], [0.05, 5.59, 39.24], [-3.58, 5.07, 39.16], [-0.81, 3.13, 37.77], [-0.3, 9.11, 37.69], [1.87, 7.54, 37.66], [-0.08, 4.77, 37.6], [-3.49, 7.91, 37.02], [-1.07, 5.77, 36.46], [-3.7, 5.06, 36.38], [-1.46, 8.18, 35.29], [-6.02, 4.41, 35.1], [-3.14, 3.05, 34.65], [-2.31, 1.54, 34.06], [-0.59, 4.45, 34.0], [-3.1, 6.35, 34.05], [0.58, 6.75, 33.9], [-1.89, 8.54, 32.47], [-1.68, 1.94, 32.41], [-4.38, 4.08, 32.47], [-2.64, 6.89, 32.37], [-1.59, 5.53, 31.74], [-4.26, 7.09, 31.6], [0.88, 6.45, 31.21]], "largest_force_eV_per_A": 0.028}, "notes_on_the_results": {"warnings": ["The joined cell has rearranged, moving an atom of Ag in Ag₂ZnSnS₄ by 3.6 Å, and another search could end elsewhere."]}, "run_times": ["structure search with the learned potential PET-MAD and D3 (208 atoms): 680 s on 16 vCPUs (AMD EPYC).", "r²SCAN+rVV10 potentials and edges of a bulk crystal in our DFT code, 2 runs (8 to 28 atoms): 5 to 15 s each on 16 vCPUs (AMD EPYC).", "HSE06 band edges of a bulk crystal in our DFT code (8 atoms): 12 s on 16 vCPUs (AMD EPYC).", "HSE06 band edges of a bulk crystal in our DFT code (28 atoms): 9 s on 60 vCPUs (AMD EPYC).", "r²SCAN+rVV10 relaxation of a slab in our DFT code, 3 runs (96 to 208 atoms): 44 to 2,044 s each on 16 vCPUs (AMD EPYC, Intel Xeon).", "r²SCAN+rVV10 single point of a slab in our DFT code, 3 runs (96 to 208 atoms): 74 to 680 s each on 16 vCPUs (AMD EPYC)."]}